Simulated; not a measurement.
{"material": "Pmmn Cu₃Sn(021) on R-3m Bi₂Te₃(0001)", "family": "metals on semiconductors and insulators", "design": {"substrate": "Bi2Te3", "film": "Cu3Sn", "fit": 1}, "method": "One abrupt interface between two stoichiometric slabs in vacuum, at 0 K, with the film strained to the substrate. Indices are on the axes of each space group's standard setting. Each crystal was relaxed beforehand in r²SCAN+rVV10 in VASP. The learned potential PET-MAD ranked its faces and endings, and with D3 chose the arrangement, and but for magnetic metals and some other magnets set the film's thinning and inner displacements and each slab's far face, which DFT holds as they are. r²SCAN+rVV10 in our DFT code (PAW, 480 eV, dipole correction) relaxed up to 6 Å on each side of the interface, and the same atoms of each slab alone, for up to three pairs of endings. The values are those of the pair with the highest work of separation less the cost of its two cuts, which is the potential's less what the bare slabs gain in DFT. Band edges are those of the unstrained bulk crystals in HSE06, plus any spin–orbit shift, lined up by the atoms' potentials in each slab's middle, and followed to the interface along any field there. The spin–orbit shifts of Bi₂Te₃ are HSE06's own, on that build. They're how far the whole zone's edges move, against the mean potential, when the coupling is turned on.", "check_against_measurements": {"summary": "The barriers were compared with published measurements on 249 pairs, whatever face was measured and with a pair's two barriers related by its measured gap, and were 0.45 eV off for electrons and 0.53 for holes (root mean square), with the largest misses on wide gaps. Their differences between two substrates under one metal beat predicting none, though for electrons only narrowly without the gaps of over 5 eV, but those between two metals on one substrate didn't: they were 0.44 eV off against 0.38, though 70% of those measured at 0.2 eV or more had the right sign. The works were compared with those of 62 pairs, mostly from liquid drops on ceramics or glass and then raised by 28% (the median by which the solid metals' calculated surface energies exceed their liquids' measured surface tensions), and were 0.76 J/m² too high on average, most of all on nitrides, SiC and diamond, and their differences were worse than predicting none (1.04 against 0.54 J/m²). The dipole is unchecked. Where two metals' barriers were calculated to differ by 0.65 eV or more, the measured difference was typically a third of that, so a ranking of metals is the calculation's, and may not hold in real contacts. The 25 electron barriers that were calculated at 0.6 eV or less, with 1.5 eV or more for holes, were 0.5 eV too low on average. About a fifth of the library was added after this comparison: most of its magnets, ordered alloys and semimetals, every crystal of over 24 atoms, and those with Pr, Nd or a noble gas. Eleven electron barriers with those metals, seven of them Cr's, were then 0.77 eV off, or 0.43 without Cr on BN, which was 2.2 eV too low. Three more were stopped unfinished.", "properties": {"electron barrier": {"bar": "missed, with an error in a change of substrate of 0.63 eV, against a bar of 0.40 and 1.31 for predicting no change", "least_change_taken_as_resolved": "0.65 eV"}, "hole barrier": {"bar": "missed, with an error in a change of substrate of 0.80 eV, against a bar of 0.40 and 1.71 for predicting no change", "least_change_taken_as_resolved": "0.8 eV"}}, "failed": {"a barrier's change between two metals on one substrate": "an error of 0.44 eV, against a bar of 0.40 and 0.38 for predicting no change", "work of separation": "an error in a change of 1.04 J/m², against a bar of 0.45 and 0.54 for predicting no change"}}, "known_limit": "Against measurements of liquid metals on crystals with a gap, this method's works of separation did worse than predicting no change. They are those of ideal, clean faces, and can be many times the measured ones, above all on diamond, SiC and nitrides. Our DFT code often warns that a k-mesh, which is shifted off Γ, lacks the crystal's symmetry. For 107 bulk crystals with that warning, the HSE06 gaps were within 0.1 eV of VASP's. Its effect on the slabs is untested.", "warnings": ["Nothing tests how far the two crystals would react in time, or whether this interface could be grown. Other faces, endings or oxygen contents can give very different values."], "caution": "Some of these results are doubtful; see the notes after them.", "substrate": {"formula": "Bi2Te3", "space_group": "R-3m", "lattice_lengths_A": [4.393, 4.393, 31.582], "face": "(0001)", "cells_in_the_ending": 1, "outer_planes_before_relaxing": "Te, Bi at 1.7 Å", "on_the_relaxed_bare_face": "each element's outermost atom lies at a depth of 0.0 Å for Te and 1.7 Å for Bi", "hse06_gap_eV": 0.08, "r2scan_rvv10_gap_without_spin_orbit_coupling_eV": 0.72, "spin_orbit_coupling_included": true, "bare_ionisation_energy_eV": 5.3, "bare_electron_affinity_eV": 5.21}, "film": {"formula": "Cu3Sn", "space_group": "Pmmn", "lattice_lengths_A": [4.282, 5.459, 4.757], "face": "(021)", "cells_in_the_ending": 1, "outer_planes_before_relaxing": "Cu₃Sn, Cu₃Sn at 0.9 Å, Cu₃Sn at 2.4 Å", "on_the_relaxed_bare_face": "each element's outermost atom lies at a depth of 0.0 Å for Sn and 0.2 Å for Cu", "note": "The lattice lengths are the unstrained crystal's, and the bare levels the strained film's.", "bare_work_function_eV": 4.56}, "fit": "2 cells of Cu₃Sn(021) on 6 of Bi₂Te₃(0001), with [100] along [1-210], in 100.3 Å² and 170 atoms; the film is strained by +4.1% and +2.6% in the plane and −3.6% along its normal", "values": {"electron_barrier_eV": null, "hole_barrier_eV": null, "work_of_separation_J_per_m2": 0.55, "shortest_distance_across_A": 2.63, "interface_dipole_eV": null}, "standard_errors": {"electron_barrier_eV": null, "hole_barrier_eV": null, "interface_dipole_eV": null}, "definitions": {"electron_barrier_eV": "The substrate's conduction edge less the Fermi level.", "hole_barrier_eV": "The Fermi level less the substrate's valence edge.", "work_of_separation_J_per_m2": "The energy to part the interface into two relaxed slabs, with the film still strained.", "shortest_distance_across_A": "The shortest distance between an atom of the substrate and one of the film.", "interface_dipole_eV": "How far joining raises the film's levels against the substrate's, from where a common vacuum level puts them.", "standard_errors": "Rough allowances for tied endings, a field in a slab, charge in r²SCAN's bands or a semimetal's gap on the k-mesh. They aren't statistical, and leave out the method's own error."}, "search": ["the learned potential PET-MAD, with D3's dispersion, relaxed 32 placings, and has a work of separation of 0.77 J/m² for this one", "Bi₂Te₃ ends, before relaxing and in one cell of its face, in Te, Bi at 1.7 Å", "Cu₃Sn ends, before relaxing and in one cell of its face, in Cu₃Sn, Cu₃Sn at 0.9 Å, Cu₃Sn at 2.4 Å"], "other_endings": [], "bonding": "shortest distance across 2.63 Å (Cu–Te, the film's atom first); contacts within 1.17 times their covalent radii and 0.7 Å of both atoms' shortest: Cu–Te 8.0 per nm² at 2.63–3.09 Å, Sn–Te 2.0 per nm² at 3.19 Å", "structure": {"cell_A": [[4.393, 0.0, 0.0], [0.0, 22.828, 0.0], [0.0, 0.0, 53.76]], "symbols": "Te Bi Te Bi Te Te Bi Te Bi Te Te Bi Te Bi Te Te Bi Te Bi Te Te Bi Te Bi Te Te Bi Te Bi Te Te Bi Te Bi Te Te Bi Te Bi Te Te Bi Te Bi Te Te Bi Te Bi Te Te Bi Te Bi Te Te Bi Te Bi Te Te Bi Te Bi Te Te Bi Te Bi Te Te Bi Te Bi Te Te Bi Te Bi Te Te Bi Te Bi Te Te Bi Te Bi Te Cu Cu Sn Cu Cu Sn Cu Cu Cu Cu Sn Cu Cu Sn Cu Cu Cu Cu Sn Cu Cu Sn Cu Cu Cu Cu Sn Cu Cu Sn Cu Cu Cu Cu Sn Cu Cu Sn Cu Cu Cu Cu Sn Cu Cu Sn Cu Cu Cu Cu Sn Cu Cu Sn Cu Cu Cu Cu Sn Cu Cu Sn Cu Cu Cu Cu Sn Cu Cu Sn Cu Cu Cu Cu Sn Cu Cu Sn Cu Cu", "substrate_atoms": 90, "positions_from_the_learned_potential_A": [[0.01, 0.0, 6.53], [2.2, 1.27, 8.24], [0.0, 2.54, 10.31], [0.0, 0.0, 12.34], [2.2, 1.27, 14.06], [0.0, 2.54, 17.07], [2.2, 3.8, 18.79], [2.2, 1.27, 20.83], [0.0, 2.54, 22.87], [2.2, 3.8, 24.59], [2.2, 1.27, 27.6], [4.39, 2.54, 29.32], [0.03, 22.77, 31.45], [2.19, 1.29, 33.36], [0.08, 2.59, 35.15], [2.2, 3.81, 6.53], [0.01, 5.08, 8.24], [2.2, 6.34, 10.31], [2.2, 3.8, 12.34], [4.39, 5.07, 14.06], [2.2, 6.34, 17.07], [4.39, 7.61, 18.79], [4.39, 5.07, 20.83], [2.2, 6.34, 22.87], [4.39, 7.61, 24.59], [0.0, 5.07, 27.6], [2.2, 6.34, 29.32], [2.3, 3.85, 31.39], [0.16, 5.07, 33.4], [2.39, 6.19, 35.31], [0.01, 7.61, 6.53], [2.2, 8.88, 8.24], [0.0, 10.15, 10.31], [0.0, 7.61, 12.34], [2.2, 8.88, 14.06], [0.0, 10.15, 17.07], [2.2, 11.41, 18.79], [2.2, 8.88, 20.83], [0.0, 10.15, 22.87], [2.2, 11.41, 24.59], [2.2, 8.88, 27.6], [4.39, 10.15, 29.32], [0.06, 7.62, 31.4], [2.21, 8.83, 33.39], [0.11, 10.19, 35.1], [2.2, 11.42, 6.53], [0.01, 12.69, 8.24], [2.2, 13.95, 10.31], [2.2, 11.41, 12.34], [4.39, 12.68, 14.06], [2.2, 13.95, 17.07], [4.39, 15.22, 18.79], [4.39, 12.68, 20.83], [2.2, 13.95, 22.87], [4.39, 15.22, 24.59], [0.0, 12.68, 27.6], [2.2, 13.95, 29.32], [2.16, 11.37, 31.44], [4.39, 12.69, 33.36], [2.1, 14.0, 35.13], [0.01, 15.22, 6.53], [2.2, 16.49, 8.24], [0.0, 17.76, 10.31], [0.0, 15.22, 12.34], [2.2, 16.49, 14.06], [0.0, 17.75, 17.07], [2.2, 19.02, 18.79], [2.2, 16.49, 20.83], [0.0, 17.75, 22.87], [2.2, 19.02, 24.59], [2.2, 16.49, 27.6], [4.39, 17.75, 29.32], [4.28, 15.25, 31.4], [2.03, 16.48, 33.41], [4.19, 17.6, 35.32], [2.2, 19.03, 6.53], [0.01, 20.3, 8.24], [2.2, 21.56, 10.31], [2.2, 19.02, 12.34], [4.39, 20.29, 14.06], [2.2, 21.56, 17.07], [4.39, 22.83, 18.79], [4.39, 20.29, 20.83], [2.2, 21.56, 22.87], [4.39, 22.83, 24.59], [0.0, 20.29, 27.6], [2.2, 21.56, 29.32], [2.13, 19.04, 31.39], [4.37, 20.24, 33.4], [2.07, 21.62, 35.09], [3.32, 0.63, 46.97], [3.31, 3.6, 46.89], [3.31, 6.46, 47.23], [3.32, 9.27, 46.93], [1.12, 10.64, 46.44], [1.12, 2.11, 46.78], [1.12, 4.86, 46.46], [1.12, 8.04, 46.47], [3.32, 4.95, 44.88], [3.32, 7.87, 44.82], [3.32, 10.7, 44.78], [3.32, 2.16, 44.85], [1.12, 3.5, 44.25], [1.12, 6.42, 44.28], [1.12, 9.16, 44.18], [1.12, 0.93, 44.21], [3.32, 9.13, 42.64], [3.32, 0.81, 42.64], [3.32, 3.59, 42.6], [3.32, 6.46, 42.65], [1.1, 7.82, 41.93], [1.11, 10.74, 42.03], [1.13, 2.08, 41.98], [1.12, 5.14, 41.92], [3.37, 1.99, 40.41], [3.34, 5.08, 40.36], [3.28, 7.81, 40.29], [3.28, 10.8, 40.43], [1.18, 0.72, 39.74], [1.17, 3.55, 39.73], [1.13, 6.31, 39.68], [1.02, 9.48, 39.73], [3.37, 6.15, 38.06], [3.14, 9.46, 38.23], [3.41, 0.74, 38.01], [3.38, 3.58, 38.13], [1.21, 4.91, 37.48], [0.97, 7.92, 37.52], [0.99, 10.74, 37.57], [1.22, 2.19, 37.48], [3.32, 12.04, 46.97], [3.31, 15.01, 46.89], [3.31, 17.87, 47.23], [3.32, 20.68, 46.93], [1.12, 22.06, 46.44], [1.12, 13.52, 46.78], [1.12, 16.28, 46.46], [1.12, 19.45, 46.47], [3.32, 16.36, 44.88], [3.32, 19.28, 44.82], [3.32, 22.11, 44.78], [3.32, 13.58, 44.85], [1.12, 14.91, 44.25], [1.12, 17.83, 44.28], [1.12, 20.58, 44.18], [1.12, 12.35, 44.21], [3.32, 20.54, 42.64], [3.32, 12.22, 42.64], [3.32, 15.0, 42.6], [3.32, 17.87, 42.65], [1.14, 19.23, 41.93], [1.14, 22.15, 42.03], [1.11, 13.5, 41.98], [1.12, 16.55, 41.93], [3.27, 13.41, 40.42], [3.3, 16.49, 40.36], [3.36, 19.22, 40.29], [3.36, 22.21, 40.44], [1.07, 12.14, 39.74], [1.08, 14.97, 39.73], [1.12, 17.72, 39.69], [1.23, 20.88, 39.74], [3.24, 17.57, 38.05], [3.49, 20.86, 38.24], [3.22, 12.16, 38.01], [3.25, 15.0, 38.13], [1.0, 16.34, 37.49], [1.26, 19.33, 37.52], [1.24, 22.14, 37.58], [1.01, 13.61, 37.47]], "relaxed_positions_A": [[0.01, 0.0, 6.53], [2.2, 1.27, 8.24], [0.0, 2.54, 10.31], [0.0, 0.0, 12.34], [2.2, 1.27, 14.06], [0.0, 2.54, 17.07], [2.2, 3.8, 18.79], [2.2, 1.27, 20.83], [0.0, 2.54, 22.87], [2.2, 3.8, 24.59], [2.2, 1.27, 27.6], [4.39, 2.54, 29.32], [0.04, 22.79, 31.37], [2.21, 1.26, 33.32], [0.1, 2.55, 35.09], [2.2, 3.81, 6.53], [0.01, 5.08, 8.24], [2.2, 6.34, 10.31], [2.2, 3.8, 12.34], [4.39, 5.07, 14.06], [2.2, 6.34, 17.07], [4.39, 7.61, 18.79], [4.39, 5.07, 20.83], [2.2, 6.34, 22.87], [4.39, 7.61, 24.59], [0.0, 5.07, 27.6], [2.2, 6.34, 29.32], [2.27, 3.82, 31.35], [0.14, 5.08, 33.39], [2.34, 6.22, 35.28], [0.01, 7.61, 6.53], [2.2, 8.88, 8.24], [0.0, 10.15, 10.31], [0.0, 7.61, 12.34], [2.2, 8.88, 14.06], [0.0, 10.15, 17.07], [2.2, 11.41, 18.79], [2.2, 8.88, 20.83], [0.0, 10.15, 22.87], [2.2, 11.41, 24.59], [2.2, 8.88, 27.6], [4.39, 10.15, 29.32], [0.06, 7.61, 31.37], [2.21, 8.82, 33.39], [0.1, 10.17, 35.1], [2.2, 11.42, 6.53], [0.01, 12.69, 8.24], [2.2, 13.95, 10.31], [2.2, 11.41, 12.34], [4.39, 12.68, 14.06], [2.2, 13.95, 17.07], [4.39, 15.22, 18.79], [4.39, 12.68, 20.83], [2.2, 13.95, 22.87], [4.39, 15.22, 24.59], [0.0, 12.68, 27.6], [2.2, 13.95, 29.32], [2.15, 11.37, 31.37], [4.38, 12.67, 33.32], [2.1, 13.96, 35.08], [0.01, 15.22, 6.53], [2.2, 16.49, 8.24], [0.0, 17.76, 10.31], [0.0, 15.22, 12.34], [2.2, 16.49, 14.06], [0.0, 17.75, 17.07], [2.2, 19.02, 18.79], [2.2, 16.49, 20.83], [0.0, 17.75, 22.87], [2.2, 19.02, 24.59], [2.2, 16.49, 27.6], [4.39, 17.75, 29.32], [4.32, 15.23, 31.35], [2.05, 16.5, 33.4], [4.25, 17.64, 35.29], [2.2, 19.03, 6.53], [0.01, 20.3, 8.24], [2.2, 21.56, 10.31], [2.2, 19.02, 12.34], [4.39, 20.29, 14.06], [2.2, 21.56, 17.07], [4.39, 22.83, 18.79], [4.39, 20.29, 20.83], [2.2, 21.56, 22.87], [4.39, 22.83, 24.59], [0.0, 20.29, 27.6], [2.2, 21.56, 29.32], [2.14, 19.02, 31.37], [4.38, 20.23, 33.39], [2.1, 21.59, 35.09], [3.31, 0.64, 47.08], [3.31, 3.61, 47.0], [3.31, 6.46, 47.33], [3.31, 9.28, 47.04], [1.12, 10.65, 46.55], [1.11, 2.12, 46.89], [1.11, 4.87, 46.57], [1.12, 8.05, 46.58], [3.32, 4.96, 44.98], [3.31, 7.88, 44.93], [3.31, 10.71, 44.89], [3.32, 2.17, 44.96], [1.12, 3.51, 44.36], [1.12, 6.42, 44.39], [1.12, 9.17, 44.29], [1.12, 0.94, 44.32], [3.32, 9.13, 42.75], [3.32, 0.81, 42.75], [3.32, 3.6, 42.71], [3.32, 6.47, 42.76], [1.12, 7.82, 42.05], [1.12, 10.74, 42.11], [1.12, 2.09, 42.08], [1.12, 5.15, 42.03], [3.34, 2.01, 40.51], [3.33, 5.07, 40.47], [3.29, 7.84, 40.39], [3.28, 10.85, 40.51], [1.15, 0.74, 39.78], [1.14, 3.55, 39.81], [1.14, 6.32, 39.82], [1.02, 9.53, 39.78], [3.37, 6.17, 38.19], [3.16, 9.51, 38.32], [3.37, 0.79, 38.06], [3.35, 3.62, 38.2], [1.21, 4.97, 37.6], [0.98, 7.9, 37.63], [1.03, 10.74, 37.6], [1.19, 2.3, 37.49], [3.31, 12.05, 47.08], [3.31, 15.02, 47.0], [3.31, 17.88, 47.33], [3.31, 20.69, 47.04], [1.12, 22.07, 46.55], [1.11, 13.53, 46.89], [1.11, 16.28, 46.57], [1.12, 19.46, 46.58], [3.32, 16.37, 44.98], [3.31, 19.29, 44.93], [3.31, 22.12, 44.89], [3.32, 13.59, 44.96], [1.12, 14.92, 44.36], [1.12, 17.84, 44.39], [1.12, 20.58, 44.29], [1.12, 12.35, 44.32], [3.32, 20.55, 42.75], [3.32, 12.23, 42.75], [3.32, 15.01, 42.71], [3.32, 17.88, 42.76], [1.12, 19.23, 42.05], [1.12, 22.16, 42.11], [1.12, 13.5, 42.08], [1.12, 16.56, 42.03], [3.29, 13.43, 40.51], [3.31, 16.49, 40.47], [3.34, 19.26, 40.39], [3.35, 22.26, 40.51], [1.08, 12.16, 39.78], [1.1, 14.96, 39.81], [1.1, 17.73, 39.82], [1.22, 20.94, 39.78], [3.26, 17.58, 38.19], [3.47, 20.92, 38.33], [3.25, 12.21, 38.05], [3.28, 15.03, 38.2], [1.03, 16.39, 37.6], [1.25, 19.31, 37.63], [1.21, 22.16, 37.6], [1.05, 13.72, 37.49]], "largest_force_eV_per_A": 0.021}, "notes_on_the_results": {"warnings": ["Spin–orbit coupling may close or invert Bi₂Te₃'s gap, so its edges may be out by a few tenths of an eV.", "The Fermi level has reached r²SCAN's own conduction band, whose carriers hold it back, so the barriers are less sure. The edges are read just behind the relaxed atoms.", "The comparison with measurements had no search of the whole zone, and took every spin–orbit shift from r²SCAN, so it doesn't test how the edges of Bi₂Te₃ are found here."], "why_null": "Values of electron_barrier_eV, hole_barrier_eV and interface_dipole_eV that aren't known to be sound are left out."}, "run_times": ["structure search with the learned potential PET-MAD and D3 (170 atoms): 354 s on 16 vCPUs (AMD EPYC).", "r²SCAN+rVV10 potentials and edges of a bulk crystal in our DFT code (5 atoms): 7 s on 16 vCPUs (AMD EPYC).", "HSE06 band edges of a bulk crystal in our DFT code (5 atoms): 10 s on 16 vCPUs (AMD EPYC).", "r²SCAN+rVV10 relaxation of a slab in our DFT code, 3 runs (80 to 170 atoms): 57 to 1,518 s each on 16 vCPUs (AMD EPYC, Intel Xeon).", "r²SCAN+rVV10 single point of a slab in our DFT code (170 atoms): 426 s on 60 vCPUs (Intel Xeon).", "r²SCAN+rVV10 single point of a slab in our DFT code, 2 runs (80 to 90 atoms): 155 to 284 s each on 16 vCPUs (Intel Xeon).", "HSE06 band edges of Bi₂Te₃, at listed points and over the zone, in our DFT code (5 atoms): 14 s on 16 vCPUs (AMD EPYC).", "HSE06 band edges of Bi₂Te₃ over the zone, without and with spin–orbit coupling, each started from r²SCAN, in our DFT code (5 atoms): 174 s on 16 vCPUs (Intel Xeon)."]}